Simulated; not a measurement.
{"film": "amorphous In–Ga–Zn oxide (In:Ga:Zn = 3:2:1)", "defect": "one Cl in place of an O", "series": "Cl atoms in place of O in amorphous In–Ga–Zn oxide (In:Ga:Zn = 3:2:1), from site to site", "method": "Plane-wave PAW DFT in our DFT code, at the one k-point (¼, ¼, ¼) and at the film's own fixed lattice. r²SCAN found the structures, with the middle of a smooth cutoff at 330 eV in the searches and then at 540 eV. HSE06, DD-PBE0 and HISS are single points at those structures, at 510 eV. DD-PBE0 has 1/ε∞ = 0.267 of exact exchange, by the film's calculated ε∞, and HISS is a double range-separated hybrid. An even number of electrons was relaxed without spin, and then tested for a lower magnetic state in r²SCAN, but not in the hybrids. \"HSE06, relaxed\" is no single point, but has each structure converged again in HSE06. At each charge DFT relaxed starting structures about the site. Where a first round of those gave a form of the wanted sort, with an even number of electrons, a learned potential proposed more. The lowest form of that sort was taken, which needn't be the lowest in the cell. Where hops were searched, it then settled, step by step, into any lower minimum that it reaches with its charge kept, either over less than 0.2 eV or, if that minimum is no hop away, by a way no higher than its lowest hop. The film wasn't annealed about it. At +1 it's the ion Cl⁻ at the chosen O's site, or within 2.5 Å of it. At −1, r²SCAN searched for a form that traps two further electrons on metals, of which one lies within 4.2 Å of that site or of the ion. Where there is none, or the level (+1/−1) lies over the conduction edge, it's a shallow donor as far as this search shows, and any such trap is at most metastable. Its starts had the ion at or beside its site, so that form and level are for an ion that has had no time to diffuse away. Parting into a neutral vacancy and a distant ion is often lower, and is estimated apart, where both were calculated. That adds the vacancy's formation energy to that of the added ion that is its cell's lowest in r²SCAN, with no interaction or barrier. Charge 0 wasn't searched, since all three traps of one electron that we tested gave it to the band in a larger cell. A hop moves the defect by over 1.5 Å, or changes which anions are bonded to each other. It keeps its charge all the way, and in r²SCAN has a barrier back of at least 0.15 eV. Ways on which the charge leaves for a band weren't aimed at, and don't count. A move of under 2.5 Å counts only if the ion both loses a metal and gains one. Changing places with an O was hardly searched. A hop may only cross the void that it's in, and leaving that can take several times as much, so the lowest doesn't show how mobile it is. Its hops were aimed at places between the film's atoms. Most leave its own site vacant, though an O may move in. Those by way of a second vacancy, which may be far lower, weren't searched. A hop's barrier is r²SCAN's highest saddle over the start, with no zero-point energy or correction for images. Where it has several, those within 0.1 eV of that one were tested too, and some lower ones, as where its prefactor is large. Its rate adds the waiting time over any of them that lengthens the wait by a quarter or more in some method. An untested one may still be the slowest. A rate is along that one way, and counts no time in any minimum but the start. A hop's end may fall further. A single hop may be undone, so these aren't the activation energies of diffusion. Climbing-image nudged elastic bands (NEBs) ran towards the likeliest neighbouring minima. A saddle was sought at each hump, and any that converged was relaxed down both sides, until saddles, or NEBs with no hump, joined the two ends, or a few rounds had run. The lowest hops found are given, with each sort of end in turn. Rates are from harmonic transition-state theory with quantum modes and no thermal expansion, times Skodje and Truhlar's tunnelling factor for a parabolic barrier. A prefactor is one saddle's rate divided by exp(−barrier/kT), so it includes the zero-point energy, which the barrier leaves out. Every method's rate has r²SCAN's prefactor, in which any other mode within 15 cm⁻¹ of zero counts as 15. The modes are the whole cell's, at the lower cutoff. Structures and charges are r²SCAN's. A way that was still unjoined after a few rounds of NEBs was dropped, unless those put it under every joined hop, in which case more were run. In, Ga and Zn count as bonded to O, F or N within 2.65, 2.35 and 2.5 Å, and to Cl within 0.35 more. Two anions are bonded within 2.1 Å, or 2.3 with Cl. A metal's count of O leaves out an added O₂. Its bond to O is broken or made if it passes that length by 0.15 Å on both sides.", "film's_making": "The film is modelled by 8 cubic, periodic and stoichiometric cells of 174 atoms, with no surface and no hydrogen of their own. A learned potential cooled each from a melt, at 10 K/ps from 1,900 to 700 K, at no pressure. r²SCAN relaxed the cells to zero pressure, though a cube keeps a shear stress of about 1 GPa, and aged them: it put a vacancy (neutral, and +2) or a proton at each O, or a hydride beside each metal atom, relaxed, undid that and relaxed again, and kept any form that was over 0.04 eV lower with no O–O or metal–metal bond. A wider search can still find lower ones. A sputtered or ALD film isn't made so, and its structure may differ.", "known_errors": "At 14 sites of seven such defects in two compositions, r²SCAN's search was repeated with about twice the starts and paths. Two, of F and Cl in an O's place, found lower starts and hadn't ended. Of the others' 14 lowest barriers, eight stayed within 0.05 eV, and six fell, by 3 to 23%, so a lower hop is often missed. Converged again in cells four times as large, in r²SCAN at the lower cutoff, 13 barriers moved by 0.06 eV (root mean square; 4% of their mean), and one of them by about 20%. Another, which moves 26 atoms, didn't converge there. At the same structures, 94 r²SCAN barriers, none of them O₂'s, differed in VASP by 0.05 eV (root mean square; 4% of their mean), and the oxide ion's by 9%. Against the RPA at the same structures, 131 barriers of F, Cl, N₂ and the oxide ion differed by 8% in r²SCAN, 4% in HSE06, 5% in DD-PBE0 and 14% in HISS (root mean squares, over their mean of 1.3 eV). These defects' prefactors weren't tested, and nor was the harmonic approximation.", "lab_check": "We know of no measured barrier or rate that is surely this defect's, so these values are unchecked.", "cell": {"atoms": "In36 Ga24 Zn12 O102", "side_Å": 13.07, "film's_density_g/cm³": 6.15}, "site": "cell 1, site 157 (In2GaZn), an O that was chosen at random, apart from its cell's others", "charges": [{"charge": "+1", "start": {"it_is": "a chloride ion", "its_anions": [{"atom": "Cl", "its_metals_(and_how_many_O_each_has)": "Ga at 2.30 Å (3 O), Zn at 2.46 Å (4 O), In at 2.75 Å (4 O), In at 2.99 Å (4 O)", "Bader_charge_e": -0.64}]}, "search": "18 relaxations at neighbouring places, 5 NEBs and 2 saddles, some of which may be the same", "hops": "None with a converged saddle, and its charge and spin kept all the way, was found within about 3.5 eV, which doesn't show that there is none."}], "note_on_the_runs": "A run of rough relaxations has up to four, with the time of all and the steps of the longest.", "run_times": ["rough r²SCAN relaxations of a search, in our DFT code, 5 runs (174 atoms): 295 to 1,322 s each on 4 vCPUs (AMD EPYC, AMD EPYC 9755).", "rough r²SCAN bands, with their saddles and descents, in our DFT code, 5 runs (174 atoms): 547 to 1,023 s each on 4 vCPUs (AMD EPYC, AMD EPYC 9755, Intel Xeon)."]}